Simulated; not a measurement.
{"material": "Fd-3m Ge(110) on Pnnm FeSe₂(101)", "family": "junctions of semiconductors and insulators", "design": {"substrate": "FeSe2", "film": "Ge", "fit": 1}, "method": "One abrupt interface between two stoichiometric slabs in vacuum, at 0 K, with the film strained to the substrate. Indices are on the axes of each space group's standard setting. Each crystal was relaxed beforehand in r²SCAN+rVV10 in VASP. The learned potential PET-MAD ranked its faces and endings, and with D3 chose the arrangement, and but for magnetic metals and some other magnets set the film's thinning and inner displacements and each slab's far face, which DFT holds as they are. r²SCAN+rVV10 in our DFT code (PAW, 480 eV, dipole correction) relaxed up to 6 Å on each side of the interface, and the same atoms of each slab alone, for up to three pairs of endings. The values are those of the pair with the highest work of separation less the cost of its two cuts, which is the potential's less what the bare slabs gain in DFT. Band edges are those of the unstrained bulk crystals in HSE06, plus any spin–orbit shift, lined up by the atoms' potentials in each slab's middle, and followed to the interface along any field there. The spin–orbit shifts of FeSe₂ and Ge are from r²SCAN in VASP. A bare slab's levels follow its field only until a band edge reaches the Fermi level, but the dipole follows it all the way, as the joined cell's levels do.", "check_against_measurements": {"summary": "The valence offsets were compared with published measurements on 103 pairs, whatever face was measured, and the conduction offsets on 40, many of them derived from measured gaps. They were 0.91 and 0.93 eV off (root mean square). Half of the valence offsets were within 0.38 eV, but 19 missed by over 1 eV, and the worst by 3.9 eV. Sorted afterwards, those with a face that is said to be made neutral by a partly filled plane, or with a warning of a field, did no better than predicting no change, and those with a gap of over 6 eV were about 1.2 eV off. The work and the dipole are unchecked. About a fifth of the library was added after this comparison: most of its magnets, ordered alloys and semimetals, every crystal of over 24 atoms, and those with Pr, Nd or a noble gas.", "properties": {"valence offset": {"bar": "missed, with a mean error in a change of 0.92 eV, against a bar of 0.35 and 1.76 for predicting no change", "least_change_taken_as_resolved": "0.95 eV"}, "conduction offset": {"bar": "missed, with a mean error in a change of 0.70 eV, against a bar of 0.35 and 1.42 for predicting no change", "least_change_taken_as_resolved": "0.95 eV"}}}, "known_limit": "Our DFT code often warns that a k-mesh, which is shifted off Γ, lacks the crystal's symmetry. For 107 bulk crystals with that warning, the HSE06 gaps were within 0.1 eV of VASP's. Its effect on the slabs is untested.", "warnings": ["Nothing tests how far the two crystals would react in time, or whether this interface could be grown. Other faces, endings or oxygen contents can give very different values."], "caution": "Some of these results are doubtful; see the notes after them.", "substrate": {"formula": "FeSe2", "space_group": "Pnnm", "lattice_lengths_A": [4.77, 5.745, 3.572], "face": "(101)", "cells_in_the_ending": 1, "outer_planes_before_relaxing": "Se₂, Fe₂ at 0.6 Å, Se₂ at 1.2 Å, Se₂ at 2.9 Å", "on_the_relaxed_bare_face": "each element's outermost atom lies at a depth of 0.0 Å for Se and 0.7 Å for Fe", "hse06_gap_eV": 1.55, "r2scan_rvv10_gap_without_spin_orbit_coupling_eV": 0.79, "spin_orbit_coupling_included": true, "bare_ionisation_energy_eV": 5.48, "bare_electron_affinity_eV": 3.92}, "film": {"formula": "Ge", "space_group": "Fd-3m", "lattice_lengths_A": [5.658, 5.658, 5.658], "face": "(110)", "cells_in_the_ending": 1, "outer_planes_before_relaxing": "Ge₂, Ge₂ at 2.0 Å", "note": "The lattice lengths are the unstrained crystal's, and the bare levels the strained film's.", "hse06_gap_eV": 0.67, "r2scan_rvv10_gap_without_spin_orbit_coupling_eV": 0.44, "spin_orbit_coupling_included": true, "bare_ionisation_energy_eV": 4.75, "bare_electron_affinity_eV": 4.08}, "fit": "3 cells of Ge(110) on 2 of FeSe₂(101), with [001] along [010], in 68.5 Å² and 168 atoms; the film is strained by +1.5% and −0.7% in the plane and −0.3% along its normal", "values": {"valence_offset_eV": 0.75, "conduction_offset_eV": -0.13, "work_of_separation_J_per_m2": 1.34, "shortest_distance_across_A": 2.39, "interface_dipole_eV": -0.01, "alignment": "between types I and II, as the two conduction edges are nearly level"}, "standard_errors": {}, "definitions": {"valence_offset_eV": "The film's valence edge less the substrate's.", "conduction_offset_eV": "The film's conduction edge less the substrate's.", "work_of_separation_J_per_m2": "The energy to part the interface into two relaxed slabs, with the film still strained.", "shortest_distance_across_A": "The shortest distance between an atom of the substrate and one of the film.", "interface_dipole_eV": "How far joining raises the film's levels against the substrate's, from where a common vacuum level puts them."}, "search": ["the learned potential PET-MAD, with D3's dispersion, relaxed 32 placings, and has a work of separation of 1.34 J/m² for this one", "FeSe₂ ends, before relaxing and in one cell of its face, in Se₂, Fe₂ at 0.6 Å, Se₂ at 1.2 Å, Se₂ at 2.9 Å", "Ge ends, before relaxing and in one cell of its face, in Ge₂, Ge₂ at 2.0 Å", "the far face of Ge, away from the interface, is capped with hydrogen, which the count of atoms includes"], "other_endings": [], "bonding": "shortest distance across 2.39 Å (Ge–Fe, the film's atom first); contacts within 1.17 times their covalent radii and 0.7 Å of both atoms' shortest: Ge–Fe 4.4 per nm² at 2.39–2.63 Å, Ge–Se 4.4 per nm² at 2.48–2.69 Å", "structure": {"cell_A": [[5.745, 0.0, 0.0], [0.0, 11.919, 0.0], [0.0, 0.0, 57.6]], "symbols": "Se Se Fe Fe Se Se Se Se Fe Fe Se Se Se Se Fe Fe Se Se Se Se Fe Fe Se Se Se Se Fe Fe Se Se Se Se Fe Fe Se Se Se Se Fe Fe Se Se Se Se Fe Fe Se Se Se Se Fe Fe Se Se Se Se Fe Fe Se Se Se Se Fe Fe Se Se Se Se Fe Fe Se Se Se Se Fe Fe Se Se Se Se Fe Fe Se Se Se Se Fe Fe Se Se Se Se Fe Fe Se Se Ge Ge Ge Ge Ge Ge Ge Ge Ge Ge Ge Ge Ge Ge Ge Ge Ge Ge Ge Ge Ge Ge H H Ge Ge Ge Ge Ge Ge Ge Ge Ge Ge Ge Ge Ge Ge Ge Ge Ge Ge Ge Ge Ge Ge H H Ge Ge Ge Ge Ge Ge Ge Ge Ge Ge Ge Ge Ge Ge Ge Ge Ge Ge Ge Ge Ge Ge H H", "substrate_atoms": 96, "positions_from_the_learned_potential_A": [[2.11, 2.13, 6.73], [0.75, 5.12, 6.73], [0.08, 2.99, 7.45], [2.79, 0.01, 7.45], [3.63, 3.77, 7.83], [4.98, 0.79, 7.83], [2.11, 0.09, 9.58], [0.76, 3.07, 9.58], [0.0, 0.93, 10.14], [2.87, 3.91, 10.14], [3.63, 1.74, 10.75], [4.99, 4.72, 10.75], [2.12, 3.93, 12.39], [0.75, 0.95, 12.39], [0.0, 4.74, 13.0], [2.87, 1.76, 13.0], [3.62, 5.56, 13.61], [4.99, 2.58, 13.61], [2.12, 1.79, 15.25], [0.75, 4.77, 15.25], [0.0, 2.6, 15.86], [2.87, 5.58, 15.86], [3.62, 3.42, 16.47], [4.99, 0.44, 16.47], [2.12, 5.61, 18.1], [0.75, 2.63, 18.1], [0.0, 0.46, 18.71], [2.87, 3.44, 18.71], [3.62, 1.28, 19.32], [4.99, 4.26, 19.32], [2.12, 3.47, 20.96], [0.75, 0.49, 20.96], [0.0, 4.28, 21.57], [2.87, 1.3, 21.57], [3.62, 5.1, 22.18], [4.99, 2.12, 22.18], [2.13, 1.32, 23.83], [0.75, 4.31, 23.83], [0.02, 2.14, 24.46], [2.87, 5.12, 24.44], [3.65, 2.98, 25.05], [5.0, 5.94, 25.06], [2.11, 5.16, 26.69], [0.81, 2.14, 26.69], [5.73, 11.85, 27.31], [2.94, 2.96, 27.24], [3.67, 0.86, 27.84], [5.06, 3.88, 27.96], [2.11, 8.09, 6.73], [0.75, 11.07, 6.73], [0.08, 8.95, 7.45], [2.79, 5.97, 7.45], [3.63, 9.73, 7.83], [4.98, 6.75, 7.83], [2.11, 6.05, 9.58], [0.76, 9.03, 9.58], [0.0, 6.89, 10.14], [2.87, 9.87, 10.14], [3.63, 7.7, 10.75], [4.99, 10.68, 10.75], [2.12, 9.89, 12.39], [0.75, 6.91, 12.39], [0.0, 10.7, 13.0], [2.87, 7.72, 13.0], [3.62, 11.52, 13.61], [4.99, 8.54, 13.61], [2.12, 7.75, 15.25], [0.75, 10.73, 15.25], [0.0, 8.56, 15.86], [2.87, 11.54, 15.86], [3.62, 9.38, 16.47], [4.99, 6.4, 16.47], [2.12, 11.57, 18.1], [0.75, 8.59, 18.1], [0.0, 6.42, 18.71], [2.87, 9.4, 18.71], [3.62, 7.24, 19.32], [4.99, 10.22, 19.32], [2.12, 9.43, 20.96], [0.75, 6.45, 20.96], [0.0, 10.24, 21.57], [2.87, 7.26, 21.57], [3.62, 11.06, 22.18], [4.99, 8.08, 22.18], [2.12, 7.29, 23.81], [0.75, 10.27, 23.82], [5.74, 8.1, 24.41], [2.86, 11.08, 24.44], [3.62, 8.9, 25.02], [4.99, 11.89, 25.04], [2.09, 11.06, 26.68], [0.74, 8.15, 26.64], [5.71, 6.05, 27.34], [2.87, 8.92, 27.28], [3.61, 6.77, 27.9], [4.94, 9.72, 27.85], [2.29, 5.34, 49.61], [0.9, 3.36, 49.61], [5.19, 3.35, 47.66], [3.75, 5.34, 47.66], [2.32, 5.34, 45.66], [0.88, 3.35, 45.66], [5.19, 3.35, 43.67], [3.75, 5.34, 43.67], [2.31, 5.34, 41.68], [0.88, 3.35, 41.68], [5.19, 3.35, 39.68], [3.75, 5.34, 39.68], [2.31, 5.34, 37.69], [0.88, 3.35, 37.69], [5.19, 3.35, 35.69], [3.75, 5.34, 35.69], [2.3, 5.36, 33.73], [0.92, 3.35, 33.75], [5.3, 3.37, 31.74], [3.84, 5.34, 31.83], [2.37, 5.57, 29.92], [1.07, 3.44, 29.76], [3.18, 5.34, 50.87], [0.02, 3.36, 50.87], [2.29, 9.32, 49.61], [0.9, 7.33, 49.61], [5.19, 7.33, 47.66], [3.75, 9.31, 47.66], [2.32, 9.31, 45.66], [0.88, 7.32, 45.66], [5.19, 7.32, 43.67], [3.75, 9.31, 43.67], [2.31, 9.31, 41.68], [0.88, 7.32, 41.68], [5.19, 7.32, 39.68], [3.75, 9.31, 39.68], [2.31, 9.31, 37.69], [0.88, 7.32, 37.69], [5.19, 7.32, 35.69], [3.75, 9.31, 35.69], [2.34, 9.32, 33.65], [0.86, 7.36, 33.68], [5.13, 7.37, 31.7], [3.61, 9.29, 31.53], [2.07, 9.26, 29.52], [0.62, 7.21, 29.6], [3.18, 9.31, 50.87], [0.02, 7.33, 50.87], [2.29, 1.37, 49.61], [0.9, 11.3, 49.61], [5.19, 11.3, 47.66], [3.75, 1.37, 47.66], [2.32, 1.36, 45.66], [0.88, 11.3, 45.66], [5.19, 11.29, 43.67], [3.75, 1.36, 43.67], [2.31, 1.36, 41.68], [0.88, 11.29, 41.68], [5.19, 11.29, 39.68], [3.75, 1.36, 39.68], [2.31, 1.36, 37.69], [0.88, 11.29, 37.69], [5.19, 11.29, 35.69], [3.75, 1.36, 35.69], [2.32, 1.34, 33.7], [0.84, 11.26, 33.65], [5.15, 11.24, 31.63], [3.87, 1.38, 31.79], [2.36, 1.3, 29.9], [0.76, 11.39, 29.58], [3.18, 1.37, 50.87], [0.02, 11.3, 50.87]], "relaxed_positions_A": [[2.11, 2.13, 6.73], [0.75, 5.12, 6.73], [0.08, 2.99, 7.45], [2.79, 0.01, 7.45], [3.63, 3.77, 7.83], [4.98, 0.79, 7.83], [2.11, 0.09, 9.58], [0.76, 3.07, 9.58], [0.0, 0.93, 10.14], [2.87, 3.91, 10.14], [3.63, 1.74, 10.75], [4.99, 4.72, 10.75], [2.12, 3.93, 12.39], [0.75, 0.95, 12.39], [0.0, 4.74, 13.0], [2.87, 1.76, 13.0], [3.62, 5.56, 13.61], [4.99, 2.58, 13.61], [2.12, 1.79, 15.25], [0.75, 4.77, 15.25], [0.0, 2.6, 15.86], [2.87, 5.58, 15.86], [3.62, 3.42, 16.47], [4.99, 0.44, 16.47], [2.12, 5.61, 18.1], [0.75, 2.63, 18.1], [0.0, 0.46, 18.71], [2.87, 3.44, 18.71], [3.62, 1.28, 19.32], [4.99, 4.26, 19.32], [2.12, 3.47, 20.96], [0.75, 0.49, 20.96], [0.0, 4.28, 21.57], [2.87, 1.3, 21.57], [3.62, 5.1, 22.18], [4.99, 2.12, 22.18], [2.12, 1.32, 23.83], [0.75, 4.31, 23.83], [0.0, 2.14, 24.45], [2.87, 5.12, 24.44], [3.64, 2.98, 25.05], [4.99, 5.94, 25.06], [2.11, 5.19, 26.69], [0.8, 2.13, 26.67], [5.73, 11.87, 27.32], [2.93, 2.98, 27.26], [3.68, 0.88, 27.85], [5.09, 3.9, 27.94], [2.11, 8.09, 6.73], [0.75, 11.07, 6.73], [0.08, 8.95, 7.45], [2.79, 5.97, 7.45], [3.63, 9.73, 7.83], [4.98, 6.75, 7.83], [2.11, 6.05, 9.58], [0.76, 9.03, 9.58], [0.0, 6.89, 10.14], [2.87, 9.87, 10.14], [3.63, 7.7, 10.75], [4.99, 10.68, 10.75], [2.12, 9.89, 12.39], [0.75, 6.91, 12.39], [0.0, 10.7, 13.0], [2.87, 7.72, 13.0], [3.62, 11.52, 13.61], [4.99, 8.54, 13.61], [2.12, 7.75, 15.25], [0.75, 10.73, 15.25], [0.0, 8.56, 15.86], [2.87, 11.54, 15.86], [3.62, 9.38, 16.47], [4.99, 6.4, 16.47], [2.12, 11.57, 18.1], [0.75, 8.59, 18.1], [0.0, 6.42, 18.71], [2.87, 9.4, 18.71], [3.62, 7.24, 19.32], [4.99, 10.22, 19.32], [2.12, 9.43, 20.96], [0.75, 6.45, 20.96], [0.0, 10.24, 21.57], [2.87, 7.26, 21.57], [3.62, 11.06, 22.18], [4.99, 8.08, 22.18], [2.12, 7.29, 23.81], [0.74, 10.26, 23.81], [5.74, 8.1, 24.41], [2.86, 11.08, 24.43], [3.61, 8.9, 25.03], [4.99, 11.89, 25.05], [2.08, 11.06, 26.66], [0.72, 8.17, 26.64], [5.71, 6.07, 27.32], [2.86, 8.94, 27.27], [3.61, 6.78, 27.91], [4.92, 9.71, 27.9], [2.34, 5.35, 49.59], [0.94, 3.37, 49.59], [5.23, 3.36, 47.64], [3.8, 5.35, 47.64], [2.36, 5.35, 45.65], [0.92, 3.36, 45.65], [5.23, 3.36, 43.65], [3.79, 5.34, 43.65], [2.36, 5.34, 41.66], [0.92, 3.36, 41.66], [5.23, 3.36, 39.66], [3.79, 5.34, 39.66], [2.36, 5.34, 37.67], [0.92, 3.36, 37.67], [5.23, 3.36, 35.67], [3.79, 5.34, 35.67], [2.33, 5.36, 33.72], [0.97, 3.35, 33.73], [5.35, 3.36, 31.73], [3.88, 5.32, 31.82], [2.35, 5.61, 29.97], [1.13, 3.45, 29.74], [3.22, 5.35, 50.85], [0.06, 3.36, 50.85], [2.34, 9.33, 49.59], [0.94, 7.34, 49.59], [5.23, 7.33, 47.64], [3.8, 9.32, 47.64], [2.36, 9.32, 45.65], [0.92, 7.33, 45.65], [5.23, 7.33, 43.65], [3.79, 9.32, 43.65], [2.36, 9.32, 41.66], [0.92, 7.33, 41.66], [5.23, 7.33, 39.66], [3.79, 9.32, 39.66], [2.36, 9.32, 37.67], [0.92, 7.33, 37.67], [5.23, 7.33, 35.67], [3.79, 9.32, 35.67], [2.38, 9.33, 33.64], [0.91, 7.37, 33.66], [5.16, 7.37, 31.71], [3.62, 9.29, 31.52], [2.08, 9.25, 29.51], [0.61, 7.21, 29.59], [3.22, 9.32, 50.85], [0.06, 7.34, 50.85], [2.34, 1.38, 49.59], [0.94, 11.31, 49.59], [5.23, 11.31, 47.64], [3.8, 1.38, 47.64], [2.36, 1.37, 45.65], [0.92, 11.31, 45.65], [5.23, 11.3, 43.65], [3.79, 1.37, 43.65], [2.36, 1.37, 41.66], [0.92, 11.3, 41.66], [5.23, 11.3, 39.66], [3.79, 1.37, 39.66], [2.36, 1.37, 37.67], [0.92, 11.3, 37.67], [5.23, 11.3, 35.67], [3.79, 1.37, 35.67], [2.36, 1.35, 33.69], [0.88, 11.27, 33.63], [5.18, 11.23, 31.62], [3.9, 1.39, 31.78], [2.36, 1.27, 29.91], [0.76, 11.38, 29.56], [3.22, 1.38, 50.85], [0.06, 11.31, 50.85]], "largest_force_eV_per_A": 0.048}, "notes_on_the_results": {"warnings": ["The comparison with measurements had no search of the whole zone, and took every spin–orbit shift from r²SCAN, so it doesn't test how the edges of FeSe₂ are found here."]}, "run_times": ["structure search with the learned potential PET-MAD and D3 (168 atoms): 263 s on 16 vCPUs (AMD EPYC).", "r²SCAN+rVV10 potentials and edges of a bulk crystal in our DFT code, 2 runs (2 to 6 atoms): 3 to 6 s each on 16 vCPUs (AMD EPYC).", "HSE06 band edges of a bulk crystal in our DFT code, 2 runs (2 to 6 atoms): 4 to 12 s each on 16 vCPUs (AMD EPYC).", "r²SCAN+rVV10 relaxation of a slab in our DFT code, 3 runs (72 to 168 atoms): 116 to 1,536 s each on 16 vCPUs (AMD EPYC, Intel Xeon).", "r²SCAN+rVV10 single point of a slab in our DFT code, 3 runs (72 to 168 atoms): 62 to 357 s each on 16 vCPUs (AMD EPYC).", "HSE06 band edges of FeSe₂, at listed points and over the zone, in our DFT code (6 atoms): 11 s on 16 vCPUs (AMD EPYC).", "HSE06 band edges of Ge, at listed points and over the zone, in our DFT code (2 atoms): 8 s on 16 vCPUs (AMD EPYC)."]}